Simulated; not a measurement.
{"reaction": "CoCp2 + Si(OH)(NH2)3 → Co(OSi(NH2)3)Cp + CpH", "site": "Si(OH)(NH2)3 stands for a silanol on nitride. The surface is silicon nitride.", "what": "Exchange. It breaks Co–C and H–O, and makes Co–O and H–C.", "abbreviations": {"CpH": "cyclopentadiene, C5H6", "Cp": "cyclopentadienyl, C5H5"}, "about": "In area-selective deposition, unwanted growth often starts at a few sites or flaws of the surface that should stay bare. This is one first reaction at such a site, of a precursor, a fragment of one, an inhibitor, a co-reactant or a by-product. The second reactant is a small molecule that stands for one site of a surface, and its other groups only cap the bonds that would go on into the solid. It's free in the gas, so it lacks the solid's stiffness, crowding and neighbouring sites, and a cap that bends round and binds can set a value or a trend. Each molecule is taken as a monomer, though some dimerise, as many of Al's do. The entropies and rates are those of two free molecules, so they don't give a chance of sticking to a surface. The reaction was listed by rule, so the same pair may react faster in another way, and its molecules may never have been made. A complex may be held by a cap, and needn't be the lowest. Formulas show which atoms were joined at the start, and no multiple bonds.", "method": {"program": "PySCF 2.15.1, in Gaussian basis sets with density fitting. Elements beyond Kr have scalar-relativistic core potentials, and lighter ones no relativity.", "search": "The learned potential OrbMol-v2 searched each molecule's shapes, conformers and spins. It sought the path from random guesses with the bonds half made, and by drawing the free molecules together, and followed each saddle down on both sides. Isomers of one complex are taken to interconvert freely.", "structures": "The lowest few forms of each molecule and the lowest path's saddles were relaxed in ωB97X-D3(BJ), in def2-TZVP with def2-SVP on C and H. So were that path's intermediates, and the reactants' complex and the deepest one where the potential binds them by over 34 kJ/mol, in one whole spin. That functional also gave the harmonic vibrations (by finite differences), the dipoles, the Mayer bond orders and the Hirshfeld charges, whose free atoms are spherical, spin-restricted Hartree–Fock ones.", "energies": "Single points on those structures in def2-TZVPD, with no counterpoise correction. ωB97M-V is the main method, and each molecule has the spin that is lowest in it. Open shells are unrestricted, and so is a singlet saddle, pair's complex or molecule with a partly filled d shell, where ωB97X-D3(BJ) finds that lower. Those states were tested for stability only in that functional, from which the others start. The d⁰ molecules of Cr, Ru and Os were tested too, unless a doubt says otherwise, but are taken as open shells only where all four functionals prefer that by 8 kJ/mol or more, since exact exchange favours it. Other singlet molecules are restricted and untested. r²SCAN has no exact exchange, and usually puts barriers too low. Spin–orbit coupling is left out, but for the levels of free O, OH and halogen atoms, which are from separate first-order PBE0 runs in our DFT code.", "thermal_terms": "Ideal gases at 1 bar, of rigid rotors with unscaled harmonic vibrations, each in one conformer. The entropy of modes under about 100 cm⁻¹ is damped by Grimme's formula. All the methods share these terms.", "rates": "Transition-state theory from the free reactants over each saddle, with Eckart's tunnelling. That is in series with their meeting, as hard spheres 5 Å across, and with the products' parting, by detailed balance with such a meeting (or for a single product, with its falling apart at kT/h). They're forward rates, in the limit of high pressure, with any complex in a steady state. An error of 10 kJ/mol changes one eightfold at 300 °C. The shared entropies' error can be tenfold too, and isn't in the spread."}, "known_errors": ["Against measurements on small molecules, ωB97M-V missed three of our five marks. Its reaction enthalpies are off by 7 kJ/mol on average (8%) in 27 cases with no transition metal, which passed, and by 20 (24%) in 14 with one, which missed. Its 16 rates of abstraction are off threefold on average, which passed. Its 12 other rates are off twentyfold, and their changes between like cases by 106%, which missed. The worst are its only two of transition metals: Ti(NMe2)4 with NH3 is ten million times too slow, for no known reason, and Fe(CO)4 with H2, which changes spin, 20,000 times too fast. Its 20 activation energies are off by 7 kJ/mol (42%), which missed. In that order CCSD(T), which lacks that Ti case, is off by 6%, 16%, elevenfold, eightfold and 21%. Four more cases have no calculated rate. Nearly all the rates are of silanes and germanes, and none is of Mo, W, Ru, Rh or Ir, nor of an exchange between centres, a silylation, an addition to an oxo or a transfer of O.", "In 47 random cases with a rate, most of them small, a separate search from other random starts gave one over ten times higher in 1 (2%), by 300,000 times, and over ten times lower in 2.", "DFT refines only the potential's lowest saddle for a stage, unless that fails. ", "No site's model was checked against a measurement on a surface. So a small difference between two sites may be chance."], "molecules": {"CoCp2": {"spin": "doublet", "other_spins_over_it_kJ_mol": {"quartet": {"ωB97M-V": 6.2, "PW6B95-D3(BJ)": 14.9, "PBE0-D3(BJ)": 9.6, "r²SCAN-D4": 52.0}}, "reacting_bonds": ["Co–C 2.08 Å, order 0.49; summed over that group's 5 donor atoms, 2.18"], "charges_e": ["Co +0.12"], "dipole_D": 0.0, "symmetry_number": 10}, "Si(OH)(NH2)3": {"spin": "singlet", "reacting_bonds": ["H–O 0.96 Å, order 0.94"], "dipole_D": 1.44, "symmetry_number": 1}, "Co(OSi(NH2)3)Cp": {"spin": "quartet", "other_spins_over_it_kJ_mol": {"doublet": {"ωB97M-V": 15.6, "PW6B95-D3(BJ)": 9.4, "PBE0-D3(BJ)": 16.9, "r²SCAN-D4": -19.7}}, "reacting_bonds": ["Co–O 1.92 Å, order 0.67"], "charges_e": ["Co +0.34"], "dipole_D": 3.19, "symmetry_number": 1}, "CpH": {"spin": "singlet", "reacting_bonds": ["H–C 1.11 Å, order 0.92"], "dipole_D": 0.49, "symmetry_number": 2}}, "reaction_enthalpy_at_298_K_kJ_mol": {"ωB97M-V": 42.9, "PW6B95-D3(BJ)": 55.5, "PBE0-D3(BJ)": 45.1, "r²SCAN-D4": 90.7, "range": "47.8 kJ/mol, 82% of their mean size", "signs": "agree"}, "of_which_zero_point_kJ_mol": 2.1, "reaction_entropy_at_298_K_J_mol_K": 15.1, "ωB97M-V_reaction_free_energy_at_1_bar_kJ_mol": {"100 °C": 37.7, "200 °C": 37.0, "300 °C": 36.6, "400 °C": 36.5}, "paths": [{"whole_spin": "doublet", "tries": 200, "path": "The lowest found. A lower one may exist.", "stages": [{"saddle_between": "the reactants' complex and the products' complex, by descents on the potential, whose saddle is like this one", "imaginary_mode_cm-1": "1219i", "enthalpy_over_the_free_reactants_at_298_K_kJ_mol": {"ωB97M-V": 89.5, "PW6B95-D3(BJ)": 96.6, "PBE0-D3(BJ)": 80.3, "r²SCAN-D4": 75.9, "range": "20.7 kJ/mol, 24% of their mean size", "signs": "agree"}, "of_which_zero_point_kJ_mol": -5.6, "entropy_at_298_K_J_mol_K": -185.4, "parting": ["Co–C 2.21 Å, order 0.42; summed over that group's 5 donor atoms, 0.91", "H–O 1.31 Å, order 0.31"], "forming": ["Co–O 1.89 Å, order 0.56", "H–C 1.32 Å, order 0.55"], "charge_on_the_first_reactants_atoms_e": 0.09, "spin_on_them": 0.98, "structure_Å": "Co 0.00 0.00 0.00; C 1.58 -0.11 -1.44; H 2.64 -0.12 -1.19; C 0.77 1.04 -1.63; H 1.10 2.07 -1.55; C -0.57 0.61 -1.92; H -1.40 1.29 -2.12; C -0.60 -0.80 -1.87; H -1.47 -1.44 -2.01; C 0.72 -1.24 -1.52; H 1.02 -2.28 -1.36; C -1.30 -0.54 3.14; H -1.98 -0.05 3.84; C -1.66 -1.33 2.08; H -2.68 -1.62 1.80; C -0.46 -1.70 1.34; H -0.41 -2.49 0.60; C 0.64 -1.11 1.99; H 1.69 -1.30 1.77; C 0.13 -0.28 3.07; H 0.74 0.03 3.92; N -1.75 3.01 2.68; H -2.52 3.64 2.89; H -0.95 3.20 3.26; Si -1.52 2.44 1.07; N -1.17 3.55 -0.21; H -1.86 4.25 -0.43; H -0.24 3.94 -0.25; N -3.04 1.79 0.63; H -3.50 1.15 1.27; H -3.22 1.53 -0.32; O -0.21 1.46 1.19; H -0.02 0.77 2.29"}], "lowest_complexes_found": [{"what": "the products' complex", "enthalpy_over_the_free_reactants_at_298_K_kJ_mol": {"ωB97M-V": 29.2, "PW6B95-D3(BJ)": 36.3, "PBE0-D3(BJ)": 31.5, "r²SCAN-D4": 41.7, "range": "12.5 kJ/mol, 36% of their mean size", "signs": "agree"}, "entropy_at_298_K_J_mol_K": -166.0, "parting": ["Co–C 3.58 Å, order 0.00", "H–O 2.41 Å, order 0.03"], "forming": ["Co–O 1.88 Å, order 0.65", "H–C 1.11 Å, order 0.89"], "other_bonds_between_the_two": ["Co–N 1.99 Å, order 0.54"], "charge_on_the_first_reactants_atoms_e": 0.09, "spin_on_them": 0.96}]}, {"whole_spin": "quartet", "tries": 224, "path": "The lowest found. A lower one may exist.", "stages": [{"saddle_between": "the reactants' complex and the products' complex, by descents on the potential, whose saddle is like this one", "imaginary_mode_cm-1": "1214i", "enthalpy_over_the_free_reactants_at_298_K_kJ_mol": {"ωB97M-V": 43.2, "PW6B95-D3(BJ)": 52.7, "PBE0-D3(BJ)": 31.3, "r²SCAN-D4": 72.9, "range": "41.6 kJ/mol, 83% of their mean size", "signs": "agree"}, "of_which_zero_point_kJ_mol": -8.2, "entropy_at_298_K_J_mol_K": -171.1, "parting": ["Co–C 2.50 Å, order 0.26; summed over that group's 5 donor atoms, 0.55", "H–O 1.32 Å, order 0.30"], "forming": ["Co–O 2.10 Å, order 0.40", "H–C 1.33 Å, order 0.55"], "other_bonds_between_the_two": ["Co–N 2.15 Å, order 0.43"], "charge_on_the_first_reactants_atoms_e": 0.01, "spin_on_them": 2.89, "structure_Å": "Co 0.00 0.00 0.00; C -0.20 2.25 0.12; H -0.48 2.74 1.05; C -1.10 1.73 -0.86; H -2.19 1.77 -0.81; C -0.32 1.20 -1.92; H -0.71 0.72 -2.83; C 1.05 1.39 -1.61; H 1.89 1.06 -2.21; C 1.12 2.04 -0.35; H 2.04 2.31 0.17; C -1.17 -3.40 0.83; H -0.78 -4.35 1.19; C -1.22 -3.00 -0.57; H -1.28 -3.72 -1.40; C -1.87 -1.71 -0.59; H -2.16 -1.16 -1.49; C -2.03 -1.27 0.72; H -2.50 -0.34 1.03; C -1.60 -2.34 1.60; H -1.63 -2.31 2.69; N 1.10 -0.54 1.77; H 1.65 0.19 2.20; H 0.47 -0.94 2.46; Si 2.01 -1.70 0.77; N 3.54 -1.08 0.38; H 4.35 -1.18 0.97; H 3.73 -0.68 -0.52; N 2.23 -3.12 1.70; H 2.83 -3.84 1.33; H 1.43 -3.53 2.16; O 1.07 -1.72 -0.55; H 0.00 -2.49 -0.63"}]}], "rates": {"whole_spin": "quartet", "°C": [100, 200, 300, 400], "log10_rate_constant_cm3_per_molecule_and_s": {"ωB97M-V": [-21.6, -20.2, -19.3, -18.6], "PW6B95-D3(BJ)": [-22.8, -21.2, -20.1, -19.3], "PBE0-D3(BJ)": [-19.8, -18.8, -18.1, -17.6], "r²SCAN-D4": [-25.7, -23.4, -21.9, -20.9], "range": [5.9, 4.6, 3.8, 3.3]}, "ωB97M-V_log10_chance_per_collision": [-12.0, -10.7, -9.8, -9.2], "ωB97M-V_limited_at_300_°C_by": "a saddle", "ωB97M-V_tunnelling_factor_at_the_highest_saddle": [0.84, 0.84, 0.85, 0.86]}, "doubts": ["Some of these results are doubtful; see the notes after them."], "notes_on_the_results": {"doubts": ["In the product the new group has bent back and binds the metal again (Co–N 2.15 Å, order 0.41), which lowers its enthalpy and entropy. A surface may not allow that, unless it's by a neighbouring group of the site itself.", "The highest saddle is also held by another of the model's groups (Co–N 2.15 Å, order 0.43). Unless that is a neighbouring group of the site itself, a surface may not offer it, so the saddle may lie too low.", "Co(OSi(NH2)3)Cp is lower as a doublet in r²SCAN-D4 (20 kJ/mol), but every method's values are for the quartet.", "On the potential the doublet saddle's descent towards the reactants stops in a strained form, about 53 kJ/mol over them. The way between the two wasn't sought, so the barrier may be higher.", "The rate is the quartet path's, which the reactants in their lowest spins can reach only by a change of spin. That crossing wasn't calculated, and can make it far slower.", "The doublet path, which the reactants enter with no crossing, gives a log10 rate constant of -24.0 at 300 °C in ωB97M-V, which is what would remain if they never crossed on the way in."]}, "run_times": ["search over shapes, conformers and spins, with the learned potential OrbMol-v2, 4 runs (11 to 22 atoms): 20 to 231 s each on 4 vCPUs (AMD EPYC, Intel Xeon).", "ωB97X-D3(BJ) relaxations and vibrations, and single points in four functionals, in PySCF, 2 runs (12 to 21 atoms): 212 to 5,357 s each on 8 vCPUs (AMD EPYC).", "ωB97X-D3(BJ) relaxations and vibrations, and single points in four functionals, in PySCF (22 atoms): 3,610 s on 16 vCPUs (AMD EPYC).", "ωB97X-D3(BJ) relaxations and vibrations, and single points in four functionals, in PySCF (11 atoms): 154 s on 4 vCPUs (AMD EPYC).", "search for a reaction's path, with the learned potential OrbMol-v2, 4 runs (33 atoms): 1,679 to 2,815 s each on 16 vCPUs (AMD EPYC).", "ωB97X-D3(BJ) saddle search and vibrations, and single points in four functionals, in PySCF, 2 runs (33 atoms): 6,764 to 10,127 s each on 32 vCPUs (AMD EPYC).", "ωB97X-D3(BJ) relaxation of a complex, its vibrations, and single points in four functionals, in PySCF (33 atoms): 7,588 s on 32 vCPUs (AMD EPYC)."]}